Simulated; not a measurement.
{"series": "Defects on a site of Be in wurtzite BeO, at the charge -1", "what_changes": "the guest", "about": "These values are gathered from the members' own records, and the series may have further members that aren't given here. A pair of members is compared in the methods that have both. The methods disagree on it if two put it in opposite orders, each by more than any stated margin, and it's otherwise too close to tell if one is within that margin. Signs are counted likewise. A percentage is null where the mean size is within the margin. Agreement between methods doesn't show that they're right.", "quantities": [{"quantity": "the relaxation volume with the Fermi level tied to the valence band's edge, in Å³", "methods_and_checks": ["Plane-wave PAW DFT, from supercells' stresses, with each method on its own lattice. Against measurements, and as a share of their mean size, HSE06 missed the volumes of 12 dopants in Si, Ge, GaAs and diamond by 20% on average, the pressure shifts of 16 levels in Si, Ge, GaAs and InP by 19%, and the traceless dipoles of 6 defects in Si and diamond by 26%, with every clear sign right. Most of those levels' shifts are largely the band's own. No other host was checked, and so no oxide or nitride."], "members": [{"member": "B on a site of Be", "HSE06": 5.5, "DD-r²SCAN": 5.3, "r²SCAN": 5.4}, {"member": "Li on a site of Be", "HSE06": 5.2, "DD-r²SCAN": 5.0, "r²SCAN": 5.0, "HSEsol": 4.9}, {"member": "a vacancy of Be", "HSE06": 3.5, "DD-r²SCAN": 3.6, "HSEsol": 3.1}], "agreement": {"margin": 0.7, "all methods": {"on_each_member's_sign": {"agree": 3, "disagree": 0}, "on_each_pair's_order": {"agree": 2, "disagree": 0, "too_close_to_tell": 1}}, "DD-r²SCAN against HSE06": {"on_each_member's_sign": {"agree": 3, "disagree": 0}, "on_each_pair's_order": {"agree": 2, "disagree": 0, "too_close_to_tell": 1}, "mean_difference": -0.1, "mean_absolute_difference_as_percent_of_the_mean_size": 3.5, "mean_absolute_difference_in_changes_between_members_as_percent_of_their_mean_size": 15.0}, "r²SCAN against HSE06": {"on_each_member's_sign": {"agree": 2, "disagree": 0}, "on_each_pair's_order": {"agree": 0, "disagree": 0, "too_close_to_tell": 1}, "mean_difference": -0.15, "mean_absolute_difference_as_percent_of_the_mean_size": 2.8, "mean_absolute_difference_in_changes_between_members_as_percent_of_their_mean_size": null}, "HSEsol against HSE06": {"on_each_member's_sign": {"agree": 2, "disagree": 0}, "on_each_pair's_order": {"agree": 1, "disagree": 0}, "mean_difference": -0.35, "mean_absolute_difference_as_percent_of_the_mean_size": 8.0, "mean_absolute_difference_in_changes_between_members_as_percent_of_their_mean_size": 5.9}}}]}